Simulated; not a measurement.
{"material": "Pt2Si", "structure_type": "space group I4/mmm", "space_group": "I4/mmm (139)", "method": "Plane-wave PAW DFT, on a perfect, fully ordered crystal. r²SCAN, PBEsol and RPBE each relaxed it at 0 K within its space group, and searched its primitive cell for a lower electronic or magnetic state. Each keeps its own lattice. The main method is r²SCAN, whose lattice and moments any further method takes, with no such search. Spin–orbit coupling is left out unless it's named. The values are thermal means at 295 K over the interpolated bands' Fermi surface, of both spins. ρλ is the resistivity times the mean free path if every state has the same path, and at equal specularity and reflection a lower one usually means that walls and grain boundaries cost less. Its mean is that of the mean conductivity. The ballistic conductance is per area of the named plane. Sheets are counted in the double-zone scheme where the space group sticks bands together. These values have no lab check of their own.", "conventional_cell_by_method": {"r²SCAN": {"a_A": 3.9438, "c_A": 5.9592}, "PBEsol": {"a_A": 3.9302, "c_A": 5.9413}, "RPBE": {"a_A": 3.9902, "c_A": 6.0516}}, "primitive_cell_in_r²SCAN": {"vectors_A": [[-1.9719, 1.9719, 2.9796], [1.9719, -1.9719, 2.9796], [1.9719, 1.9719, -2.9796]], "fractional_sites": [["Si", 0.0, 0.0, 0.0], ["Pt", 0.75, 0.25, 0.5], ["Pt", 0.25, 0.75, 0.5]]}, "by_method": {"r²SCAN": {"rho_lambda_1e-16_ohm_m2": {"along a": 17.1, "along c": 6.23, "mean": 10.8}, "ballistic_conductance_1e15_S_m2": {"(001)": 0.988, "(100)": 0.499, "(110)": 0.544, "(101)": 0.699, "(111)": 0.629, "mean over all planes": 0.693}, "area_of_both_spins_per_A2": 28.3, "mean_speed_1e5_m_s": 12.2, "states_per_eV_and_atom": 0.235}, "PBEsol": {"rho_lambda_1e-16_ohm_m2": {"along a": 17.2, "along c": 6.16, "mean": 10.8}, "ballistic_conductance_1e15_S_m2": {"(001)": 0.996, "(100)": 0.5, "(110)": 0.544, "(101)": 0.703, "(111)": 0.63, "mean over all planes": 0.697}, "area_of_both_spins_per_A2": 28.4, "mean_speed_1e5_m_s": 11.6, "states_per_eV_and_atom": 0.247}, "RPBE": {"rho_lambda_1e-16_ohm_m2": {"along a": 17.4, "along c": 6.47, "mean": 11.1}, "ballistic_conductance_1e15_S_m2": {"(001)": 0.956, "(100)": 0.489, "(110)": 0.536, "(101)": 0.677, "(111)": 0.611, "mean over all planes": 0.674}, "area_of_both_spins_per_A2": 27.5, "mean_speed_1e5_m_s": 11.3, "states_per_eV_and_atom": 0.255}, "r²SCAN with spin–orbit coupling": {"rho_lambda_1e-16_ohm_m2": {"along a": 17.8, "along c": 6.73, "mean": 11.5}, "ballistic_conductance_1e15_S_m2": {"(001)": 0.917, "(100)": 0.477, "(110)": 0.514, "(101)": 0.659, "(111)": 0.595, "mean over all planes": 0.653}, "area_of_both_spins_per_A2": 26.6, "mean_speed_1e5_m_s": 11.0, "states_per_eV_and_atom": 0.248}, "LAK": {"rho_lambda_1e-16_ohm_m2": {"along a": 17.1, "along c": 6.29, "mean": 10.9}, "ballistic_conductance_1e15_S_m2": {"(001)": 0.978, "(100)": 0.498, "(110)": 0.542, "(101)": 0.695, "(111)": 0.626, "mean over all planes": 0.689}, "area_of_both_spins_per_A2": 28.1, "mean_speed_1e5_m_s": 12.4, "states_per_eV_and_atom": 0.23}, "TASK": {"rho_lambda_1e-16_ohm_m2": {"along a": 16.5, "along c": 6.41, "mean": 10.8}, "ballistic_conductance_1e15_S_m2": {"(001)": 0.968, "(100)": 0.51, "(110)": 0.554, "(101)": 0.698, "(111)": 0.633, "mean over all planes": 0.693}, "area_of_both_spins_per_A2": 28.2, "mean_speed_1e5_m_s": 13.2, "states_per_eV_and_atom": 0.216}, "HSE06": {"rho_lambda_1e-16_ohm_m2": {"along a": 17.9, "along c": 6.16, "mean": 11.0}, "ballistic_conductance_1e15_S_m2": {"(001)": 0.992, "(100)": 0.481, "(110)": 0.529, "(101)": 0.69, "(111)": 0.619, "mean over all planes": 0.685}, "area_of_both_spins_per_A2": 27.9, "mean_speed_1e5_m_s": 13.6, "states_per_eV_and_atom": 0.205}}, "mean_rho_lambda": {"range_across_methods_as_percent_of_their_mean": 6.6, "over_copper's_in_the_same_functional": {"r²SCAN": 1.65, "PBEsol": 1.65, "RPBE": 1.61, "r²SCAN with spin–orbit coupling": 1.74, "LAK": 1.65, "TASK": 1.65, "HSE06": 1.66}}, "sheets_in_r²SCAN_at_0_K_with_at_least_1_percent_of_the_area": [{"copies": 1, "form": "open", "percent_of_the_area": 52.0, "mean_speed_1e5_m_s": 10.5}, {"copies": 1, "form": "closed, around holes", "percent_of_the_area": 46.0, "mean_speed_1e5_m_s": 14.4}, {"copies": 1, "form": "closed, around electrons", "percent_of_the_area": 2.8, "mean_speed_1e5_m_s": 7.15}], "percent_of_the_projected_states_within_0.1_eV_of_the_Fermi_level_in_r²SCAN": {"Si s": 5, "Si p": 28, "Si d": 1, "Pt s": 10, "Pt p": 6, "Pt d": 50}, "run_times": ["r²SCAN relaxation of the crystal, with a search for lower electronic states, in the DFT code (3 atoms): 225 s on 16 vCPUs (AMD EPYC).", "PBEsol relaxation of the crystal, with a search for lower electronic states, in the DFT code (3 atoms): 71 s on 32 vCPUs (AMD EPYC).", "RPBE relaxation of the crystal, with a search for lower electronic states, in the DFT code (3 atoms): 97 s on 32 vCPUs (AMD EPYC).", "r²SCAN Fermi surface, in the DFT code (3 atoms): 31 s on 16 vCPUs (AMD EPYC).", "PBEsol Fermi surface, in the DFT code (3 atoms): 8 s on 16 vCPUs (AMD EPYC).", "RPBE Fermi surface, in the DFT code (3 atoms): 8 s on 16 vCPUs (AMD EPYC).", "r²SCAN with spin–orbit coupling Fermi surface, in the DFT code (3 atoms): 27 s on 16 vCPUs (AMD EPYC).", "LAK Fermi surface, in the DFT code (3 atoms): 17 s on 16 vCPUs (AMD EPYC).", "TASK Fermi surface, in the DFT code (3 atoms): 13 s on 16 vCPUs (AMD EPYC).", "HSE06 Fermi surface, in the DFT code (3 atoms): 29 s on 16 vCPUs (AMD EPYC)."]}